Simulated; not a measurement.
{"series": "N₂ molecules in amorphous In–Ga–Zn oxides in which Zn is 1/6 of the cations", "what_changes": "how much of the rest is Ga, in place of In, and the rate of cooling where the members' names differ in it", "about": "These values are gathered from the members' own records, and the series may have further members that aren't given here. A pair of members is compared in the methods that have both. The methods disagree on it if two put it in opposite orders, each by more than any stated margin, and it's otherwise too close to tell if one is within that margin. Signs are counted likewise. A percentage is null where the mean size is within the margin. Agreement between methods doesn't show that they're right.", "quantities": [{"quantity": "the mean over sites of the barrier of the lowest hop found at charge 0 (N₂ moves to another place), in eV", "methods_and_checks": ["Plane-wave PAW DFT in our DFT code, in periodic amorphous cells of about 72 metal atoms that a learned potential quenched and r²SCAN relaxed. r²SCAN found the structures, and the hybrids are single points there. DD-PBE0 has 1/ε∞ of exact exchange, and HISS is a double range-separated hybrid. Each site is an O that was chosen beside its cell's widest void. \"HSE06, relaxed\" is no single point, but has each structure converged again in HSE06. At each charge DFT relaxed starting structures about the site. Where a first round of those gave a form of the wanted sort, with an even number of electrons, a learned potential proposed more. The lowest form of that sort was taken, which needn't be the lowest in the cell. Where hops were searched, it then settled, step by step, into any lower minimum that it reaches with its charge kept, either over less than 0.2 eV or, if that minimum is no hop away, by a way no higher than its lowest hop. The film wasn't annealed about it. Only whole, neutral N₂ was searched. The first starts lay within about 3.5 Å of the chosen O, and were followed wherever they relaxed to. No dispersion correction was added, which would lower a molecule's energy in the film. Its turning and rattling are treated as harmonic vibrations, which is crude in a wide void. A hop moves the defect by over 1.5 Å, or changes which anions are bonded to each other. It keeps its charge all the way, and in r²SCAN has a barrier back of at least 0.15 eV. Ways on which the charge leaves for a band weren't aimed at, and don't count. A hop may only cross the void that it's in, and leaving that can take several times as much, so the lowest doesn't show how mobile it is. It starts beside its cell's widest void, so the barriers to leaving that are probably higher than those between narrower places. A hop's barrier is r²SCAN's highest saddle over the start, with no zero-point energy or correction for images. Where it has several, those within 0.1 eV of that one were tested too, and some lower ones, as where its prefactor is large. Its rate adds the waiting time over any of them that lengthens the wait by a quarter or more in some method. An untested one may still be the slowest. A rate is along that one way, and counts no time in any minimum but the start. A hop's end may fall further. A single hop may be undone, so these aren't the activation energies of diffusion. A hop is a site's lowest of its sort in r²SCAN, even where the defect would sooner ionise. A site has no value where none of that sort was converged, and may have none where its search suggests a lower one, so those that have one needn't be typical. Nor has it one in a method in which the hop is shallow, with a filled level at its start or a counted saddle over the conduction edge or within 0.3 eV of it. Of a site's hops that end with the same sort of bonds among anions, only the lowest counts, and none does where a lower way was left unjoined. Two sites that lead to one form and hop count once. The methods share their sites, so they can agree on a difference that is only the sites' scatter. At 14 sites of seven such defects in two compositions, r²SCAN's search was repeated with about twice the starts and paths. Two, of F and Cl in an O's place, found lower starts and hadn't ended. Of the others' 14 lowest barriers, eight stayed within 0.05 eV, and six fell, by 3 to 23%, so a lower hop is often missed. Converged again in cells four times as large, in r²SCAN at the lower cutoff, 13 barriers moved by 0.06 eV (root mean square; 4% of their mean), and one of them by about 20%. Another, which moves 26 atoms, didn't converge there. At the same structures, 94 r²SCAN barriers, none of them O₂'s, differed in VASP by 0.05 eV (root mean square; 4% of their mean), and the oxide ion's by 9%. Against the RPA at the same structures, 131 barriers of F, Cl, N₂ and the oxide ion differed by 8% in r²SCAN, 4% in HSE06, 5% in DD-PBE0 and 14% in HISS (root mean squares, over their mean of 1.3 eV). These defects' prefactors weren't tested, and nor was the harmonic approximation. We know of no measured barrier or rate that is surely this defect's, so these values are unchecked."], "members": [{"member": "In:Ga:Zn = 5:0:1, cooled at 30 K/ps", "note": "Over 6 of 7 sites, with a standard error of about 0.34.", "r²SCAN": 1.77, "HSE06": 1.76, "DD-PBE0": 1.76, "HISS": 1.76, "HSE06, relaxed": 1.77}, {"member": "In:Ga:Zn = 4:1:1, cooled at 10 K/ps", "note": "Over 7 of 7 sites, with a standard error of about 0.26.", "r²SCAN": 1.81, "HSE06": 1.82, "DD-PBE0": 1.82, "HISS": 1.85, "HSE06, relaxed": 1.82}, {"member": "In:Ga:Zn = 3:2:1, cooled at 10 K/ps", "note": "Over 7 of 8 sites, with a standard error of about 0.32.", "r²SCAN": 1.55, "HSE06": 1.59, "DD-PBE0": 1.59, "HISS": 1.65, "HSE06, relaxed": 1.6}, {"member": "In:Ga:Zn = 2:3:1, cooled at 10 K/ps", "note": "Over 7 of 8 sites, with a standard error of about 0.28.", "r²SCAN": 2.06, "HSE06": 2.12, "DD-PBE0": 2.12, "HISS": 2.17, "HSE06, relaxed": 2.12}, {"member": "In:Ga:Zn = 1:4:1, cooled at 10 K/ps", "note": "Over 6 of 8 sites, with a standard error of about 0.32. Those that have it needn't be typical.", "r²SCAN": 1.89, "HSE06": 1.92, "DD-PBE0": 1.92, "HISS": 1.99, "HSE06, relaxed": 1.92}, {"member": "In:Ga:Zn = 0:5:1, cooled at 10 K/ps", "note": "Over 7 of 8 sites, with a standard error of about 0.32.", "r²SCAN": 1.78, "HSE06": 1.82, "DD-PBE0": 1.81, "HISS": 1.86, "HSE06, relaxed": 1.82}], "agreement": {"margin": 0.49, "all methods": {"on_each_member's_sign": {"agree": 6, "disagree": 0}, "on_each_pair's_order": {"agree": 1, "disagree": 0, "too_close_to_tell": 14}}, "HSE06 against r²SCAN": {"on_each_member's_sign": {"agree": 6, "disagree": 0}, "on_each_pair's_order": {"agree": 1, "disagree": 0, "too_close_to_tell": 14}, "mean_difference": 0.0283, "mean_absolute_difference_as_percent_of_the_mean_size": 1.7, "mean_absolute_difference_in_changes_between_members_as_percent_of_their_mean_size": null}, "DD-PBE0 against r²SCAN": {"on_each_member's_sign": {"agree": 6, "disagree": 0}, "on_each_pair's_order": {"agree": 1, "disagree": 0, "too_close_to_tell": 14}, "mean_difference": 0.0267, "mean_absolute_difference_as_percent_of_the_mean_size": 1.7, "mean_absolute_difference_in_changes_between_members_as_percent_of_their_mean_size": null}, "HISS against r²SCAN": {"on_each_member's_sign": {"agree": 6, "disagree": 0}, "on_each_pair's_order": {"agree": 1, "disagree": 0, "too_close_to_tell": 14}, "mean_difference": 0.07, "mean_absolute_difference_as_percent_of_the_mean_size": 4.1, "mean_absolute_difference_in_changes_between_members_as_percent_of_their_mean_size": null}, "HSE06, relaxed against r²SCAN": {"on_each_member's_sign": {"agree": 6, "disagree": 0}, "on_each_pair's_order": {"agree": 1, "disagree": 0, "too_close_to_tell": 14}, "mean_difference": 0.0317, "mean_absolute_difference_as_percent_of_the_mean_size": 1.7, "mean_absolute_difference_in_changes_between_members_as_percent_of_their_mean_size": null}}}, {"quantity": "the mean over sites of log10 of the rate per second of the lowest hop found at charge 0 (N₂ moves to another place), at 400 °C", "methods_and_checks": ["Plane-wave PAW DFT in our DFT code, in periodic amorphous cells of about 72 metal atoms that a learned potential quenched and r²SCAN relaxed. r²SCAN found the structures, and the hybrids are single points there. DD-PBE0 has 1/ε∞ of exact exchange, and HISS is a double range-separated hybrid. Each site is an O that was chosen beside its cell's widest void. \"HSE06, relaxed\" is no single point, but has each structure converged again in HSE06. At each charge DFT relaxed starting structures about the site. Where a first round of those gave a form of the wanted sort, with an even number of electrons, a learned potential proposed more. The lowest form of that sort was taken, which needn't be the lowest in the cell. Where hops were searched, it then settled, step by step, into any lower minimum that it reaches with its charge kept, either over less than 0.2 eV or, if that minimum is no hop away, by a way no higher than its lowest hop. The film wasn't annealed about it. Only whole, neutral N₂ was searched. The first starts lay within about 3.5 Å of the chosen O, and were followed wherever they relaxed to. No dispersion correction was added, which would lower a molecule's energy in the film. Its turning and rattling are treated as harmonic vibrations, which is crude in a wide void. A hop moves the defect by over 1.5 Å, or changes which anions are bonded to each other. It keeps its charge all the way, and in r²SCAN has a barrier back of at least 0.15 eV. Ways on which the charge leaves for a band weren't aimed at, and don't count. A hop may only cross the void that it's in, and leaving that can take several times as much, so the lowest doesn't show how mobile it is. It starts beside its cell's widest void, so the barriers to leaving that are probably higher than those between narrower places. A hop's barrier is r²SCAN's highest saddle over the start, with no zero-point energy or correction for images. Where it has several, those within 0.1 eV of that one were tested too, and some lower ones, as where its prefactor is large. Its rate adds the waiting time over any of them that lengthens the wait by a quarter or more in some method. An untested one may still be the slowest. A rate is along that one way, and counts no time in any minimum but the start. A hop's end may fall further. A single hop may be undone, so these aren't the activation energies of diffusion. A hop is a site's lowest of its sort in r²SCAN, even where the defect would sooner ionise. A site has no value where none of that sort was converged, and may have none where its search suggests a lower one, so those that have one needn't be typical. Nor has it one in a method in which the hop is shallow, with a filled level at its start or a counted saddle over the conduction edge or within 0.3 eV of it. Of a site's hops that end with the same sort of bonds among anions, only the lowest counts, and none does where a lower way was left unjoined. Rates are from harmonic transition-state theory with quantum modes and no thermal expansion, times Skodje and Truhlar's tunnelling factor for a parabolic barrier. A prefactor is one saddle's rate divided by exp(−barrier/kT), so it includes the zero-point energy, which the barrier leaves out. Every method's rate has r²SCAN's prefactor, in which any other mode within 15 cm⁻¹ of zero counts as 15. Two sites that lead to one form and hop count once. The methods share their sites, so they can agree on a difference that is only the sites' scatter. At 14 sites of seven such defects in two compositions, r²SCAN's search was repeated with about twice the starts and paths. Two, of F and Cl in an O's place, found lower starts and hadn't ended. Of the others' 14 lowest barriers, eight stayed within 0.05 eV, and six fell, by 3 to 23%, so a lower hop is often missed. Converged again in cells four times as large, in r²SCAN at the lower cutoff, 13 barriers moved by 0.06 eV (root mean square; 4% of their mean), and one of them by about 20%. Another, which moves 26 atoms, didn't converge there. At the same structures, 94 r²SCAN barriers, none of them O₂'s, differed in VASP by 0.05 eV (root mean square; 4% of their mean), and the oxide ion's by 9%. Against the RPA at the same structures, 131 barriers of F, Cl, N₂ and the oxide ion differed by 8% in r²SCAN, 4% in HSE06, 5% in DD-PBE0 and 14% in HISS (root mean squares, over their mean of 1.3 eV). These defects' prefactors weren't tested, and nor was the harmonic approximation. We know of no measured barrier or rate that is surely this defect's, so these values are unchecked."], "members": [{"member": "In:Ga:Zn = 5:0:1, cooled at 30 K/ps", "note": "Over 6 of 7 sites, with a standard error of about 2.78.", "r²SCAN": -0.8, "HSE06": -0.7, "DD-PBE0": -0.8, "HISS": -0.8, "HSE06, relaxed": -0.9}, {"member": "In:Ga:Zn = 4:1:1, cooled at 10 K/ps", "note": "Over 7 of 7 sites, with a standard error of about 1.93.", "r²SCAN": -1.4, "HSE06": -1.5, "DD-PBE0": -1.5, "HISS": -1.7, "HSE06, relaxed": -1.5}, {"member": "In:Ga:Zn = 3:2:1, cooled at 10 K/ps", "note": "Over 7 of 8 sites, with a standard error of about 2.31.", "r²SCAN": 0.4, "HSE06": 0.1, "DD-PBE0": 0.1, "HISS": -0.3, "HSE06, relaxed": 0.1}, {"member": "In:Ga:Zn = 2:3:1, cooled at 10 K/ps", "note": "Over 7 of 8 sites, with a standard error of about 1.96.", "r²SCAN": -2.9, "HSE06": -3.4, "DD-PBE0": -3.4, "HISS": -3.7, "HSE06, relaxed": -3.4}, {"member": "In:Ga:Zn = 1:4:1, cooled at 10 K/ps", "note": "Over 6 of 8 sites, with a standard error of about 2.65. Those that have it needn't be typical.", "r²SCAN": -1.6, "HSE06": -1.8, "DD-PBE0": -1.8, "HISS": -2.3, "HSE06, relaxed": -1.8}, {"member": "In:Ga:Zn = 0:5:1, cooled at 10 K/ps", "note": "Over 7 of 8 sites, with a standard error of about 2.76.", "r²SCAN": -1.1, "HSE06": -1.4, "DD-PBE0": -1.3, "HISS": -1.7, "HSE06, relaxed": -1.4}], "agreement": {"margin": 3.93, "all methods": {"on_each_member's_sign": {"agree": 0, "disagree": 0, "too_close_to_tell": 6}, "on_each_pair's_order": {"agree": 0, "disagree": 0, "too_close_to_tell": 15}}, "HSE06 against r²SCAN": {"on_each_member's_sign": {"agree": 0, "disagree": 0, "too_close_to_tell": 6}, "on_each_pair's_order": {"agree": 0, "disagree": 0, "too_close_to_tell": 15}, "mean_difference": -0.217, "mean_absolute_difference_as_percent_of_the_mean_size": null, "mean_absolute_difference_in_changes_between_members_as_percent_of_their_mean_size": null}, "DD-PBE0 against r²SCAN": {"on_each_member's_sign": {"agree": 0, "disagree": 0, "too_close_to_tell": 6}, "on_each_pair's_order": {"agree": 0, "disagree": 0, "too_close_to_tell": 15}, "mean_difference": -0.217, "mean_absolute_difference_as_percent_of_the_mean_size": null, "mean_absolute_difference_in_changes_between_members_as_percent_of_their_mean_size": null}, "HISS against r²SCAN": {"on_each_member's_sign": {"agree": 0, "disagree": 0, "too_close_to_tell": 6}, "on_each_pair's_order": {"agree": 0, "disagree": 0, "too_close_to_tell": 15}, "mean_difference": -0.517, "mean_absolute_difference_as_percent_of_the_mean_size": null, "mean_absolute_difference_in_changes_between_members_as_percent_of_their_mean_size": null}, "HSE06, relaxed against r²SCAN": {"on_each_member's_sign": {"agree": 0, "disagree": 0, "too_close_to_tell": 6}, "on_each_pair's_order": {"agree": 0, "disagree": 0, "too_close_to_tell": 15}, "mean_difference": -0.25, "mean_absolute_difference_as_percent_of_the_mean_size": null, "mean_absolute_difference_in_changes_between_members_as_percent_of_their_mean_size": null}}}, {"quantity": "the mean over sites of the formation energy at charge 0, in eV", "methods_and_checks": ["Plane-wave PAW DFT in our DFT code, in periodic amorphous cells of about 72 metal atoms that a learned potential quenched and r²SCAN relaxed. r²SCAN found the structures, and the hybrids are single points there. DD-PBE0 has 1/ε∞ of exact exchange, and HISS is a double range-separated hybrid. Each site is an O that was chosen beside its cell's widest void. \"HSE06, relaxed\" is no single point, but has each structure converged again in HSE06. At each charge DFT relaxed starting structures about the site. Where a first round of those gave a form of the wanted sort, with an even number of electrons, a learned potential proposed more. The lowest form of that sort was taken, which needn't be the lowest in the cell. Where hops were searched, it then settled, step by step, into any lower minimum that it reaches with its charge kept, either over less than 0.2 eV or, if that minimum is no hop away, by a way no higher than its lowest hop. The film wasn't annealed about it. Only whole, neutral N₂ was searched. The first starts lay within about 3.5 Å of the chosen O, and were followed wherever they relaxed to. No dispersion correction was added, which would lower a molecule's energy in the film. Its turning and rattling are treated as harmonic vibrations, which is crude in a wide void. A formation energy counts from the free molecule at rest. A site that has no such form, as one that traps nothing, has no value. Two sites that lead to one form count once. The methods share their sites, so they can agree on a difference that is only the sites' scatter. At 30 sites of ten such defects in three compositions, r²SCAN's search was repeated with up to twice the starts and other random shakes. Of their 55 forms, 51 kept their energy within 0.05 eV. The other four differed by 0.3 to 0.5 eV (20 to 35% of r²SCAN's mean gap), two each way, so a search can miss a lower form. In cells four times as large, relaxed again in r²SCAN at the lower cutoff and with no new search, 55 formation energies moved by 0.13 eV, and 39 levels by 0.12 (root mean squares; both about 9% of that gap). Those of charged added O, of two holes and of two trapped electrons moved by up to 0.5. At the same structures, 16 r²SCAN levels differed in VASP by 0.04 eV, and 47 formation energies by 0.08 (root mean squares; 3 and 6% of that gap). No energy or level of this defect in an amorphous film was compared with a measurement, so those and their trends with composition are unchecked."], "members": [{"member": "In:Ga:Zn = 5:0:1, cooled at 30 K/ps", "note": "Over 6 of 7 sites, with a standard error of about 0.15. Hops were searched at 7 sites, which lets a form settle lower.", "r²SCAN": 0.97, "HSE06": 1.34, "DD-PBE0": 1.33, "HISS": 1.2, "HSE06, relaxed": 1.33}, {"member": "In:Ga:Zn = 4:1:1, cooled at 10 K/ps", "note": "Over 7 of 7 sites, with a standard error of about 0.13. Hops were searched at 7 sites, which lets a form settle lower.", "r²SCAN": 1.0, "HSE06": 1.34, "DD-PBE0": 1.32, "HISS": 1.14, "HSE06, relaxed": 1.34}, {"member": "In:Ga:Zn = 3:2:1, cooled at 10 K/ps", "note": "Over 8 of 8 sites, with a standard error of about 0.16. Hops were searched at 8 sites, which lets a form settle lower.", "r²SCAN": 1.15, "HSE06": 1.53, "DD-PBE0": 1.5, "HISS": 1.4, "HSE06, relaxed": 1.52}, {"member": "In:Ga:Zn = 2:3:1, cooled at 10 K/ps", "note": "Over 7 of 8 sites, with a standard error of about 0.18. Hops were searched at 8 sites, which lets a form settle lower.", "r²SCAN": 0.91, "HSE06": 1.31, "DD-PBE0": 1.28, "HISS": 1.24, "HSE06, relaxed": 1.31}, {"member": "In:Ga:Zn = 1:4:1, cooled at 10 K/ps", "note": "Over 7 of 8 sites, with a standard error of about 0.18. Hops were searched at 8 sites, which lets a form settle lower.", "r²SCAN": 1.07, "HSE06": 1.45, "DD-PBE0": 1.41, "HISS": 1.32, "HSE06, relaxed": 1.45}, {"member": "In:Ga:Zn = 0:5:1, cooled at 10 K/ps", "note": "Over 8 of 8 sites, with a standard error of about 0.12. Hops were searched at 8 sites, which lets a form settle lower.", "r²SCAN": 1.01, "HSE06": 1.38, "DD-PBE0": 1.32, "HISS": 1.23, "HSE06, relaxed": 1.38}], "agreement": {"margin": 0.26, "all methods": {"on_each_member's_sign": {"agree": 6, "disagree": 0}, "on_each_pair's_order": {"agree": 0, "disagree": 0, "too_close_to_tell": 15}}, "HSE06 against r²SCAN": {"on_each_member's_sign": {"agree": 6, "disagree": 0}, "on_each_pair's_order": {"agree": 0, "disagree": 0, "too_close_to_tell": 15}, "mean_difference": 0.373, "mean_absolute_difference_as_percent_of_the_mean_size": 36.7, "mean_absolute_difference_in_changes_between_members_as_percent_of_their_mean_size": null}, "DD-PBE0 against r²SCAN": {"on_each_member's_sign": {"agree": 6, "disagree": 0}, "on_each_pair's_order": {"agree": 0, "disagree": 0, "too_close_to_tell": 15}, "mean_difference": 0.342, "mean_absolute_difference_as_percent_of_the_mean_size": 33.6, "mean_absolute_difference_in_changes_between_members_as_percent_of_their_mean_size": null}, "HISS against r²SCAN": {"on_each_member's_sign": {"agree": 6, "disagree": 0}, "on_each_pair's_order": {"agree": 0, "disagree": 0, "too_close_to_tell": 15}, "mean_difference": 0.237, "mean_absolute_difference_as_percent_of_the_mean_size": 23.2, "mean_absolute_difference_in_changes_between_members_as_percent_of_their_mean_size": null}, "HSE06, relaxed against r²SCAN": {"on_each_member's_sign": {"agree": 6, "disagree": 0}, "on_each_pair's_order": {"agree": 0, "disagree": 0, "too_close_to_tell": 15}, "mean_difference": 0.37, "mean_absolute_difference_as_percent_of_the_mean_size": 36.3, "mean_absolute_difference_in_changes_between_members_as_percent_of_their_mean_size": null}}}]}